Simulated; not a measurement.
{"formula": "EuAcAl3O7", "space_group": "P2_1", "property": "Bader charges", "method": {"name": "r²SCAN, with Bader's analysis of the density", "program": "our DFT code", "known_error": "In our tests on over 100 crystals, our DFT code's and VASP's mean charges of an element differed by 0.01 e in the median, and by about 0.3 e at most, in perchlorates, where our DFT code's match a calculation with all the electrons."}, "notes": ["Sites are numbered by element in the order of the structure's list, and are given only where an element's atoms differ by 0.05 e or more.", "A Bader charge is not an oxidation state: in a salt it's usually smaller, and in an alloy it also counts how the atoms share the space.", "Our own script averages the atoms' charges, and gives any maximum of the density on a bond between two like atoms of a non-metal or metalloid to those atoms.", "The values leave out spin–orbit coupling.", "The remaining notes are on the crystal's structure and ground state.", "r²SCAN can make the volume of a compound of divalent Eu 5% too small.", "r²SCAN puts europium's filled 4f states too high, so the real gap may be much wider than r²SCAN's.", "r²SCAN can choose the wrong magnetic order, or give one to a crystal that really has none."], "caution": "The crystal's structure or ground state is in some doubt; see the notes after the results.", "values": {"mean_charges_e": {"Eu": 1.63, "Al": 2.55, "Ac": 2.33, "O": -1.66}, "charges_of_unlike_sites_e": {"O1": -1.6, "O2": -1.6, "O3": -1.68, "O4": -1.68, "O5": -1.68, "O6": -1.69, "O7": -1.68}, "mean_basin_volumes_Å3": {"Eu": 19.0, "Al": 3.5, "Ac": 21.4, "O": 16.6}}, "structure": {"cell": {"a": 5.302, "b": 7.955, "c": 7.944, "beta": 90.35}, "sites": [["Eu", "2a", 0.0132, 0, 0.4185], ["Al", "2a", 0.4628, 0.4797, 0.8874], ["Al", "2a", 0.4653, 0.1943, 0.6025], ["Al", "2a", 0.4998, 0.3368, 0.2458], ["Ac", "2a", 0.0055, 0.6751, 0.0943], ["O", "2a", 0.2078, 0.6925, 0.3863], ["O", "2a", 0.2103, 0.9738, 0.1045], ["O", "2a", 0.3099, 0.4155, 0.0775], ["O", "2a", 0.3171, 0.675, 0.8451], ["O", "2a", 0.3177, 0.0058, 0.6746], ["O", "2a", 0.3235, 0.2444, 0.4078], ["O", "2a", 0.332, 0.342, 0.7405]], "relaxed_in": "r²SCAN", "starting_structure": "a guess, made by putting other elements into another crystal's structure, and relaxing or resizing it with learned potentials"}, "ground_state": {"method": "r²SCAN", "program": "our DFT code", "energy_above_hull_meV_per_atom": 0, "magnetic_order": "ferromagnetic", "kind_of_order_is_decided_in_this_method": false}, "notes_on_the_results": {"notes": ["The remaining notes are on the crystal's structure and ground state.", "The magnetic order is undecided, since the lowest states are too close to rank with confidence."]}, "run_times": {"this_property": ["Our DFT code, r²SCAN single point with Bader charges (24 atoms, 280 k-points, spin-polarised): 4.0 min on 16 vCPUs (Intel Xeon)."]}}